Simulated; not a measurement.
{"formula": "FrAuSiS3", "space_group": "C2/m", "property": "phonon spectrum", "method": {"name": "harmonic phonons by finite displacements in r²SCAN+rVV10", "program": "The DFT code for the forces and phonopy 4.13 for the interpolation, with our own scripts for the force constants and sums", "known_error": "In our tests of r²SCAN on insulators without moments, the highest optical frequency at Γ, without any longitudinal shift, was typically 1.3% from the measured one (91 crystals) and the entropy at 298 K 1.2% (62), with nine in ten within about 6 and 4%, but one soft polar mode was 30% too low."}, "notes": ["The force constants are from frozen waves at 6 distinct wavevectors, on a superlattice that is at least 14 Å across.", "The LO–TO splitting is from Born charges and ε∞ found by perturbation theory with r²SCAN.", "The optical frequencies at Γ are without the shift of the longitudinal modes.", "The sums over the modes are given whether or not the crystal survives to each temperature, and leave out anharmonicity and thermal expansion.", "An instability between the calculated wavevectors could be missed, as could a weak one to a uniform strain.", "The Debye temperature is that of a Debye spectrum with the same mean frequency, and can lie far from the usual one, which rests on the sound waves.", "The dispersion's lines are in the reciprocal axes of the conventional cell, and run from Γ up to the wave that doubles the primitive cell. A point with * is interpolated, which is least sure for the lowest branches, and can make a real mode imaginary. At ζ = 0 the longitudinal modes have their shift for that direction.", "Wavevectors q are in the reciprocal axes of the conventional cell.", "The vibrations are calculated without spin–orbit coupling, which can shift them with such heavy atoms.", "The remaining notes are on the crystal's structure and ground state.", "Nearly all the compounds of Fr from which the hull is built are copies of like elements' compounds, so a missing competing phase is likelier than usual.", "The gap in r²SCAN+rVV10 is typically 20 to 30% too narrow, by our tests."], "values": {"has_imaginary_modes": false, "highest_frequency_cm-1": 599, "optical_frequencies_at_gamma_cm-1": [31, 32, 38, 38, 51, 51, 53, 55, 64, 88, 88, 91, 115, 133, 147, 159, 191, 194, 198, 230, 283, 339, 347, 350, 353, 375, 394, 406, 482, 538, 555, 556, 579], "highest_longitudinal_frequency_at_gamma_cm-1": 599, "frequencies_at_zone_boundary_cm-1": {"q = (0, 0, 1/2)": [18, 18, 29, 31, 33, 34, 44, 45, 46, 53, 56, 63, 70, 79, 110, 124, 143, 146, 149, 183, 200, 202, 230, 272, 342, 345, 347, 359, 379, 394, 403, 514, 545, 550, 559, 582], "q = (1, 0, 0)": [22, 23, 30, 32, 38, 44, 44, 46, 48, 48, 53, 60, 93, 97, 99, 116, 139, 150, 158, 191, 193, 201, 230, 281, 340, 346, 348, 353, 377, 393, 405, 482, 540, 553, 559, 581], "q = (1, 0, 1/2)": [23, 25, 25, 34, 38, 42, 45, 46, 52, 52, 61, 64, 74, 74, 112, 130, 141, 149, 156, 180, 202, 207, 230, 272, 337, 351, 351, 353, 381, 393, 403, 510, 545, 556, 558, 574], "q = (1/2, 1/2, 0)": [24, 26, 28, 30, 36, 39, 48, 48, 52, 52, 55, 64, 92, 97, 109, 128, 133, 151, 157, 190, 194, 196, 235, 279, 342, 344, 350, 352, 374, 393, 404, 476, 535, 550, 561, 594], "q = (1/2, 1/2, 1/2)": [24, 29, 31, 33, 38, 44, 49, 50, 50, 51, 59, 62, 70, 94, 119, 131, 142, 150, 155, 185, 199, 199, 234, 268, 341, 345, 351, 355, 377, 393, 402, 495, 537, 548, 565, 589]}, "dispersion_cm-1": {"(ζ, 0, 0)": {"ζ = 0": [0, 0, 0, 32, 35, 38, 38, 51, 51, 53, 60, 64, 88, 88, 93, 115, 133, 147, 159, 191, 194, 200, 230, 283, 339, 347, 350, 353, 376, 394, 406, 485, 546, 555, 556, 579], "ζ = 1/2*": [13, 16, 26, 32, 38, 39, 41, 44, 49, 52, 58, 62, 90, 94, 95, 115, 136, 148, 158, 192, 193, 200, 230, 282, 339, 348, 348, 353, 377, 393, 405, 484, 542, 554, 557, 580], "ζ = 1": [22, 23, 30, 32, 38, 44, 44, 46, 48, 48, 53, 60, 93, 97, 99, 116, 139, 150, 158, 191, 193, 201, 230, 281, 340, 346, 348, 353, 377, 393, 405, 482, 540, 553, 559, 581]}, "(0, ζ, 0)": {"ζ = 0": [0, 0, 0, 31, 32, 38, 38, 51, 53, 55, 55, 64, 88, 88, 91, 118, 133, 147, 159, 191, 194, 198, 232, 283, 339, 347, 350, 353, 375, 394, 406, 483, 538, 555, 556, 599], "ζ = 1/2*": [22, 26, 28, 30, 34, 42, 46, 50, 52, 53, 55, 65, 95, 95, 109, 128, 134, 152, 157, 190, 193, 196, 235, 279, 342, 344, 351, 351, 374, 393, 405, 475, 535, 551, 560, 595], "ζ = 1": [22, 23, 30, 32, 38, 44, 44, 46, 48, 48, 53, 60, 93, 97, 99, 116, 139, 150, 158, 191, 193, 201, 230, 281, 340, 346, 348, 353, 377, 393, 405, 482, 540, 553, 559, 581]}, "(0, 0, ζ)": {"ζ = 0": [0, 0, 0, 32, 38, 38, 38, 51, 51, 53, 56, 64, 88, 88, 91, 115, 133, 147, 159, 191, 194, 199, 230, 283, 339, 350, 353, 353, 375, 394, 406, 509, 542, 555, 556, 579], "ζ = 1/4*": [10, 12, 25, 32, 35, 37, 40, 46, 50, 51, 59, 60, 78, 80, 110, 113, 142, 146, 151, 189, 196, 200, 230, 278, 340, 348, 349, 357, 377, 394, 405, 511, 543, 553, 557, 580], "ζ = 1/2": [18, 18, 29, 31, 33, 34, 44, 45, 46, 53, 56, 63, 70, 79, 110, 124, 143, 146, 149, 183, 200, 202, 230, 272, 342, 345, 347, 359, 379, 394, 403, 514, 545, 550, 559, 582]}}, "density_of_states": {"bin_width_cm-1": 40, "percent_of_modes": [15, 20, 7, 11, 7, 4, 2, 0, 11, 6, 3, 0, 2, 7, 4]}, "mean_frequency_cm-1": 215, "mean_frequency_by_element_cm-1": {"Fr": 40, "Au": 74, "Si": 387, "S": 262}, "debye_temperature_of_the_mean_frequency_K": 412, "widest_gap_cm-1": 69, "branch_groups": [{"branches": 19, "range_cm-1": [0, 159], "kinetic_energy_percent": {"S": 33, "Fr": 32, "Au": 29}}, {"branches": 3, "range_cm-1": [180, 207], "kinetic_energy_percent": {"S": 80, "Si": 18}}, {"branches": 1, "range_cm-1": [230, 235], "kinetic_energy_percent": {"S": 89}}, {"branches": 1, "range_cm-1": [268, 283], "kinetic_energy_percent": {"S": 71, "Si": 28}}, {"branches": 4, "range_cm-1": [337, 359], "kinetic_energy_percent": {"S": 89}}, {"branches": 1, "range_cm-1": [374, 381], "kinetic_energy_percent": {"S": 94}}, {"branches": 1, "range_cm-1": [393, 394], "kinetic_energy_percent": {"S": 60, "Si": 40}}, {"branches": 1, "range_cm-1": [402, 406], "kinetic_energy_percent": {"S": 91}}, {"branches": 1, "range_cm-1": [475, 528], "kinetic_energy_percent": {"Si": 60, "S": 40}}, {"branches": 3, "range_cm-1": [535, 565], "kinetic_energy_percent": {"Si": 65, "S": 35}}, {"branches": 1, "range_cm-1": [574, 599], "kinetic_energy_percent": {"Si": 64, "S": 36}}], "zero_point_energy_meV_per_atom": 39.9, "vibrational_free_energy_meV_per_atom": {"50 K": 38, "100 K": 31, "200 K": 7, "298 K": -26, "600 K": -170, "1000 K": -418}, "vibrational_entropy_J_per_K_mol_atoms": {"50 K": 8.7, "100 K": 17.0, "200 K": 28.7, "298 K": 37.0, "600 K": 53.2, "1000 K": 65.7}, "isochoric_heat_capacity_J_per_K_mol_atoms": {"50 K": 9.6, "100 K": 14.3, "200 K": 19.5, "298 K": 21.9, "600 K": 24.1, "1000 K": 24.6}, "isochoric_specific_heat_at_298_K_J_per_g_K": 0.242, "mean_on_site_force_constant_N_per_m": {"Fr": 25, "Au": 134, "Si": 307, "S": 170}, "rms_displacement_along_one_axis_at_298_K_Å": {"Fr": 0.182, "Au": 0.151, "Si": 0.138, "S": 0.151}, "rms_displacement_along_one_axis_at_0_K_Å": {"Fr": 0.047, "Au": 0.043, "Si": 0.053, "S": 0.058}, "rms_displacement_by_axis_at_298_K_Å": {"Fr": {"a": 0.164, "b": 0.156, "c": 0.204}, "Au": {"a": 0.154, "b": 0.159, "c": 0.136}, "Si": {"a": 0.146, "b": 0.137, "c": 0.131}, "S": {"a": 0.163, "b": 0.149, "c": 0.146}}}, "structure": {"cell": {"a": 13.048, "b": 7.252, "c": 7.955, "beta": 114.25}, "sites": [["Fr", "4i", 0.1639, 0, 0.7633], ["Au", "4g", 0, 0.2617, 0], ["Si", "4i", 0.439, 0, 0.6139], ["S", "4i", 0.3816, 0, 0.3156], ["S", "8j", 0.113, 0.2505, 0.3109]], "relaxed_in": "r²SCAN+rVV10", "starting_structure": "a guess, made by putting other elements into another crystal's structure, with its cell estimated from like compounds, by learned potentials and a fit to DFT's volumes"}, "ground_state": {"method": "r²SCAN+rVV10", "program": "dft", "energy_above_hull_meV_per_atom": 0, "magnetic_order": "none"}, "notes_on_the_results": {"notes": ["The zone's boundary is listed only where a wave doubles the cell. The softest mode there has 62% of its kinetic energy on Fr and 27% on S, and moves the atoms mostly along b."]}, "run_times": {"this_property": ["r²SCAN+rVV10 single point, 92 runs: from 25 s (12 atoms, 96 k-points) to 6.5 min (24 atoms, 48 k-points) on 16 vCPUs, summing to 5.6 h.", "r²SCAN DFPT permittivity and Born charges with their ground state (12 atoms, 48 k-points, 4×4×4 k-mesh for the field's response in a reduced basis, 576-point k-mesh for the sum of the electric susceptibility): 3.6 min on 16 vCPUs (Intel Xeon).", "phonopy, phonon spectrum and thermal properties from given force constants (12 atoms): 4 s on 4 vCPUs (AMD EPYC).", "phonopy, phonon density of states from given force constants (12 atoms): 3 s on 4 vCPUs (AMD EPYC).", "phonopy, phonon dispersion from given force constants (12 atoms): 2 s on 4 vCPUs (AMD EPYC).", "Together these used 90 vCPU-hours."]}}